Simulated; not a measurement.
{"material": "I4/mcm BaTe₂(112) on F-43m ZnSe(110)", "family": "junctions of semiconductors and insulators", "design": {"substrate": "ZnSe", "film": "BaTe2", "fit": 1}, "method": "One abrupt interface between two stoichiometric slabs in vacuum, at 0 K, with the film strained to the substrate. Indices are on the axes of each space group's standard setting. Each crystal was relaxed beforehand in r²SCAN+rVV10 in VASP. The learned potential PET-MAD ranked its faces and endings, and with D3 chose the arrangement, and but for magnetic metals and some other magnets set the film's thinning and inner displacements and each slab's far face, which DFT holds as they are. r²SCAN+rVV10 in our DFT code (PAW, 480 eV, dipole correction) relaxed up to 6 Å on each side of the interface, and the same atoms of each slab alone, for up to three pairs of endings. The values are those of the pair with the highest work of separation less the cost of its two cuts, which is the potential's less what the bare slabs gain in DFT. Band edges are those of the unstrained bulk crystals in HSE06, plus any spin–orbit shift from r²SCAN in VASP, lined up by the atoms' potentials in each slab's middle, and followed to the interface along any field there.", "check_against_measurements": {"summary": "The valence offsets were compared with published measurements on 103 pairs, whatever face was measured, and the conduction offsets on 40, many of them derived from measured gaps. They were 0.91 and 0.93 eV off (root mean square). Half of the valence offsets were within 0.38 eV, but 19 missed by over 1 eV, and the worst by 3.9 eV. Sorted afterwards, those with a face that is said to be made neutral by a partly filled plane, or with a warning of a field, did no better than predicting no change, and those with a gap of over 6 eV were about 1.2 eV off. The work and the dipole are unchecked. About a fifth of the library was added after this comparison: most of its magnets, ordered alloys and semimetals, every crystal of over 24 atoms, and those with Pr, Nd or a noble gas.", "properties": {"valence offset": {"bar": "missed, with a mean error in a change of 0.92 eV, against a bar of 0.35 and 1.76 for predicting no change", "least_change_taken_as_resolved": "0.95 eV"}, "conduction offset": {"bar": "missed, with a mean error in a change of 0.70 eV, against a bar of 0.35 and 1.42 for predicting no change", "least_change_taken_as_resolved": "0.95 eV"}}}, "known_limit": "Our DFT code often warns that a k-mesh, which is shifted off Γ, lacks the crystal's symmetry. For 107 bulk crystals with that warning, the HSE06 gaps were within 0.1 eV of VASP's. Its effect on the slabs is untested.", "warnings": ["Nothing tests how far the two crystals would react in time, or whether this interface could be grown. Other faces, endings or oxygen contents can give very different values."], "substrate": {"formula": "ZnSe", "space_group": "F-43m", "lattice_lengths_A": [5.645, 5.645, 5.645], "face": "(110)", "cells_in_the_ending": 1, "outer_planes_before_relaxing": "ZnSe, ZnSe at 2.0 Å", "on_the_relaxed_bare_face": "each element's outermost atom lies at a depth of 0.0 Å for Se and 0.6 Å for Zn", "hse06_gap_eV": 2.34, "r2scan_rvv10_gap_without_spin_orbit_coupling_eV": 1.87, "spin_orbit_coupling_included": true, "bare_ionisation_energy_eV": 6.18, "bare_electron_affinity_eV": 3.84}, "film": {"formula": "BaTe2", "space_group": "I4/mcm", "lattice_lengths_A": [7.206, 7.206, 8.941], "face": "(112)", "cells_in_the_ending": 1, "outer_planes_before_relaxing": "Te, Ba₂Te₂ at 0.9 Å, Te at 1.8 Å", "on_the_relaxed_bare_face": "each element's outermost atom lies at a depth of 0.0 Å for Te and 1.0 Å for Ba", "note": "The lattice lengths are the unstrained crystal's, and the bare levels the strained film's.", "hse06_gap_eV": 1.08, "r2scan_rvv10_gap_without_spin_orbit_coupling_eV": 0.75, "spin_orbit_coupling_included": true, "bare_ionisation_energy_eV": 3.98, "bare_electron_affinity_eV": 2.9}, "fit": "1 cell of BaTe₂(112) on 3 of ZnSe(110), with [11-1] along [1-1-2], in 67.6 Å² and 102 atoms; the film is strained by +2.0% and −4.1% in the plane and +0.5% along its normal", "values": {"valence_offset_eV": 1.17, "conduction_offset_eV": -0.1, "work_of_separation_J_per_m2": 0.56, "shortest_distance_across_A": 2.67, "interface_dipole_eV": -1.03, "alignment": "between types I and II, as the two conduction edges are nearly level"}, "standard_errors": {}, "definitions": {"valence_offset_eV": "The film's valence edge less the substrate's.", "conduction_offset_eV": "The film's conduction edge less the substrate's.", "work_of_separation_J_per_m2": "The energy to part the interface into two relaxed slabs, with the film still strained.", "shortest_distance_across_A": "The shortest distance between an atom of the substrate and one of the film.", "interface_dipole_eV": "How far joining raises the film's levels against the substrate's, from where a common vacuum level puts them."}, "search": ["the learned potential PET-MAD, with D3's dispersion, relaxed 32 placings, and has a work of separation of 0.57 J/m² for this one", "ZnSe ends, before relaxing and in one cell of its face, in ZnSe, ZnSe at 2.0 Å", "BaTe₂ ends, before relaxing and in one cell of its face, in Te, Ba₂Te₂ at 0.9 Å, Te at 1.8 Å"], "other_endings": [], "bonding": "shortest distance across 2.67 Å (Te–Zn, the film's atom first); contacts within 1.17 times their covalent radii and 0.7 Å of both atoms' shortest: Te–Zn 3.0 per nm² at 2.67–2.74 Å, Ba–Se 5.9 per nm² at 3.28–3.82 Å, Ba–Zn 1.5 per nm² at 3.67 Å", "structure": {"cell_A": [[3.991, 5.645, 0.0], [-7.983, 5.645, 0.0], [0.0, 0.0, 56.0]], "symbols": "Zn Se Zn Se Zn Se Zn Se Zn Se Zn Se Zn Se Zn Se Zn Se Zn Se Zn Se Zn Se Zn Se Zn Se Zn Se Zn Se Zn Se Zn Se Zn Se Zn Se Zn Se Zn Se Zn Se Zn Se Zn Se Zn Se Zn Se Zn Se Zn Se Zn Se Te Ba Ba Te Te Te Te Ba Ba Te Te Te Te Ba Ba Te Te Te Te Ba Ba Te Te Te Te Ba Ba Te Te Te Te Ba Ba Te Te Te Te Ba Ba Te Te Te", "substrate_atoms": 60, "positions_from_the_learned_potential_A": [[-2.0, 8.88, 7.49], [-3.99, 4.36, 6.85], [-3.99, 5.63, 8.92], [-2.0, 7.05, 9.02], [-1.99, 8.48, 11.02], [-3.99, 9.9, 10.98], [-3.99, 5.64, 12.99], [-2.0, 7.06, 12.99], [-2.0, 8.47, 14.99], [-3.99, 9.88, 14.99], [-3.99, 5.64, 16.98], [-2.0, 7.06, 16.98], [-2.0, 8.47, 18.98], [-3.99, 9.88, 18.98], [-4.01, 5.64, 20.97], [-2.03, 7.08, 21.02], [-2.06, 8.44, 23.09], [-3.93, 10.01, 23.1], [-4.13, 5.6, 24.97], [-2.0, 6.93, 25.08], [1.99, 3.24, 7.49], [-3.99, 10.0, 6.85], [-3.99, 11.28, 8.92], [-5.99, 7.05, 9.02], [2.0, 2.83, 11.02], [0.0, 4.25, 10.98], [0.0, 0.0, 12.99], [-5.99, 7.06, 12.99], [2.0, 2.82, 14.99], [0.0, 4.23, 14.99], [0.0, 0.0, 16.98], [-5.99, 7.06, 16.98], [2.0, 2.82, 18.98], [0.0, 4.23, 18.98], [-7.94, 5.64, 21.0], [-5.96, 7.08, 20.97], [-5.85, 8.5, 22.97], [-0.01, 4.09, 22.81], [0.08, 0.38, 24.99], [-5.85, 7.33, 25.05], [-2.0, 3.24, 7.49], [-0.0, 4.36, 6.85], [0.0, 5.63, 8.92], [2.0, 7.05, 9.02], [-1.99, 2.83, 11.02], [-3.99, 4.25, 10.98], [0.0, 5.64, 12.99], [-2.0, 1.41, 12.99], [-2.0, 2.82, 14.99], [-3.99, 4.23, 14.99], [0.0, 5.64, 16.98], [2.0, 7.06, 16.98], [-2.0, 2.82, 18.98], [-3.99, 4.23, 18.98], [-0.03, 5.66, 20.92], [1.99, 7.02, 20.94], [-2.1, 2.82, 22.89], [-4.07, 4.22, 22.97], [-0.02, 5.9, 24.26], [-2.11, 1.5, 24.91], [2.62, 4.21, 49.15], [-2.01, 1.81, 48.05], [-6.07, 4.7, 48.07], [-0.88, 5.3, 48.22], [-3.16, 6.92, 48.21], [1.42, 2.5, 47.31], [-3.61, 3.88, 45.74], [-4.2, 7.24, 44.79], [-0.24, 4.42, 44.8], [-7.06, 5.04, 44.78], [-1.35, 0.98, 44.76], [-0.81, 7.81, 43.87], [2.12, 3.54, 42.32], [1.53, 6.89, 41.4], [-2.47, 9.73, 41.42], [-1.35, 4.67, 41.42], [-3.58, 6.3, 41.4], [0.93, 1.8, 40.5], [-4.13, 3.17, 38.95], [-4.72, 6.53, 38.02], [-0.73, 3.72, 38.05], [-3.6, 9.95, 38.04], [2.15, 5.94, 38.02], [-1.33, 7.08, 37.12], [1.6, 2.8, 35.57], [1.01, 6.16, 34.65], [-2.99, 9.0, 34.67], [-1.87, 3.94, 34.67], [-4.1, 5.57, 34.64], [0.41, 1.07, 33.74], [-0.65, 8.08, 32.19], [-5.23, 5.75, 31.25], [-1.21, 3.0, 31.35], [-4.06, 9.19, 31.24], [1.64, 5.17, 31.17], [-1.77, 6.27, 30.33], [1.07, 2.05, 28.88], [0.58, 6.4, 27.84], [-3.62, 7.88, 27.76], [-1.83, 3.8, 27.97], [-4.52, 4.45, 27.43], [3.9, 5.52, 27.6]], "relaxed_positions_A": [[-2.0, 8.88, 7.49], [-3.99, 4.36, 6.85], [-3.99, 5.63, 8.92], [-2.0, 7.05, 9.02], [-1.99, 8.48, 11.02], [-3.99, 9.9, 10.98], [-3.99, 5.64, 12.99], [-2.0, 7.06, 12.99], [-2.0, 8.47, 14.99], [-3.99, 9.88, 14.99], [-3.99, 5.64, 16.98], [-2.0, 7.06, 16.98], [-2.0, 8.47, 18.98], [-3.99, 9.88, 18.98], [-4.01, 5.64, 20.98], [-2.02, 7.08, 21.02], [-2.06, 8.44, 23.09], [-3.93, 10.02, 23.1], [-4.13, 5.61, 24.98], [-2.01, 6.94, 25.08], [1.99, 3.24, 7.49], [-3.99, 10.0, 6.85], [-3.99, 11.28, 8.92], [-5.99, 7.05, 9.02], [2.0, 2.83, 11.02], [0.0, 4.25, 10.98], [0.0, 0.0, 12.99], [-5.99, 7.06, 12.99], [2.0, 2.82, 14.99], [0.0, 4.23, 14.99], [0.0, 0.0, 16.98], [-5.99, 7.06, 16.98], [2.0, 2.82, 18.98], [0.0, 4.23, 18.98], [-7.94, 5.64, 21.01], [-5.96, 7.09, 20.98], [-5.84, 8.5, 22.98], [-0.01, 4.09, 22.8], [0.09, 0.4, 24.99], [-5.84, 7.35, 25.06], [-2.0, 3.24, 7.49], [-0.0, 4.36, 6.85], [0.0, 5.63, 8.92], [2.0, 7.05, 9.02], [-1.99, 2.83, 11.02], [-3.99, 4.25, 10.98], [0.0, 5.64, 12.99], [-2.0, 1.41, 12.99], [-2.0, 2.82, 14.99], [-3.99, 4.23, 14.99], [0.0, 5.64, 16.98], [2.0, 7.06, 16.98], [-2.0, 2.82, 18.98], [-3.99, 4.23, 18.98], [-0.03, 5.67, 20.92], [1.99, 7.02, 20.94], [-2.1, 2.82, 22.9], [-4.06, 4.23, 22.97], [-0.02, 5.91, 24.25], [-2.11, 1.49, 24.9], [2.63, 4.21, 49.14], [-2.0, 1.81, 48.05], [-6.05, 4.69, 48.06], [-0.87, 5.29, 48.21], [-3.14, 6.92, 48.21], [1.43, 2.5, 47.3], [-3.6, 3.87, 45.73], [-4.19, 7.24, 44.79], [-0.22, 4.42, 44.8], [-7.05, 5.04, 44.78], [-1.34, 0.98, 44.76], [-0.8, 7.81, 43.87], [2.13, 3.53, 42.32], [1.54, 6.89, 41.4], [-2.46, 9.73, 41.42], [-1.33, 4.67, 41.42], [-3.56, 6.3, 41.39], [0.94, 1.8, 40.49], [-4.11, 3.17, 38.94], [-4.71, 6.52, 38.02], [-0.72, 3.72, 38.04], [-3.59, 9.95, 38.04], [2.16, 5.93, 38.02], [-1.32, 7.07, 37.11], [1.61, 2.8, 35.56], [1.02, 6.16, 34.64], [-2.97, 8.99, 34.66], [-1.85, 3.93, 34.66], [-4.08, 5.57, 34.64], [0.42, 1.06, 33.73], [-0.64, 8.08, 32.18], [-5.24, 5.75, 31.24], [-1.21, 2.98, 31.35], [-4.04, 9.18, 31.25], [1.63, 5.14, 31.16], [-1.77, 6.25, 30.35], [1.06, 2.09, 28.86], [0.57, 6.35, 27.84], [-3.59, 7.88, 27.8], [-1.84, 3.75, 27.96], [-4.51, 4.46, 27.43], [3.9, 5.53, 27.61]], "largest_force_eV_per_A": 0.026}, "run_times": ["structure search with the learned potential PET-MAD and D3 (102 atoms): 143 s on 16 vCPUs (Intel Xeon).", "r²SCAN+rVV10 potentials and edges of a bulk crystal in our DFT code, 2 runs (2 to 6 atoms): 5 to 13 s each on 16 vCPUs (Intel Xeon).", "HSE06 band edges of a bulk crystal in our DFT code, 2 runs (2 to 6 atoms): 6 to 25 s each on 16 vCPUs (AMD EPYC).", "r²SCAN+rVV10 relaxation of a slab in our DFT code, 3 runs (42 to 102 atoms): 38 to 170 s each on 16 vCPUs (Intel Xeon).", "r²SCAN+rVV10 single point of a slab in our DFT code, 3 runs (42 to 102 atoms): 51 to 332 s each on 16 vCPUs (Intel Xeon)."]}